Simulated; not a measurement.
{"material": "amorphous Sb₁₈Ge₁₇Te₆₅", "family": "chalcogenide glasses", "design": {"Ge": 17, "As": 0, "Sb": 18, "Si": 0, "Ga": 0, "chalcogens": {"Te": 100}}, "nominal_atomic_percent": {"Sb": 18, "Ge": 17, "Te": 65.0}, "method": "One small cell of this glass, which a learned potential quenched from the melt. r²SCAN-D3 in the DFT code relaxed the atoms without spin, in a cell whose volume the potential had set, and HSE06 was run on the result. A gap lies between a cell's highest filled and lowest empty levels at Γ. The gap without tail states leaves about four orbitals per hundred atoms out of each band. The formation energy is from the elements' crystals, with no correction. The quench is many orders of magnitude faster than any real melt's, and the glass has no hydrogen or pores, so a deposited film may be denser or lighter. This composition may crystallise or unmix when it is really melted. In tests r²SCAN-D3 lowered the potential's resting cells by 20 to 75 meV/atom, so the potential's structures are approximate.", "check_against_measurements": "None of these values has been checked against measurements.", "atoms_in_the_cell": {"Ge": 13, "Sb": 14, "Te": 50}, "shows_crystalline_order": false, "formation_energy_ev_per_atom": 0.005, "r2scan_gap_ev": 0.677, "r2scan_gap_without_tail_states_ev": 1.02, "hse06_gap_ev": 0.942, "hse06_gap_without_tail_states_ev": 1.32, "relaxation": {"converged": true, "steps": 27, "energy_change_ev": -2.754, "largest_force_left_ev_per_angstrom": 0.037}, "structure_from_the_learned_potential": {"cubic_cell_side_angstrom": 13.778, "positions_angstrom": {"Ge": [[3.939, 5.369, 2.914], [5.444, 1.663, 3.751], [7.41, 4.367, 1.29], [12.857, 13.381, 3.264], [10.067, 7.16, 2.813], [9.775, 0.843, 1.54], [9.38, 7.262, 12.649], [9.376, 7.107, 7.638], [5.971, 5.734, 9.345], [3.071, 7.57, 6.939], [13.764, 6.782, 4.572], [2.684, 4.22, 8.862], [6.286, 9.565, 7.596]], "Sb": [[3.363, 12.528, 5.425], [12.759, 10.938, 13.759], [11.151, 3.341, 7.955], [10.735, 10.172, 9.818], [5.75, 1.847, 11.083], [6.064, 8.106, 0.814], [13.633, 6.375, 0.676], [11.658, 3.409, 3.207], [1.786, 2.515, 5.299], [8.083, 12.643, 4.71], [6.712, 11.643, 12.238], [3.441, 4.949, 12.711], [9.259, 0.266, 9.546], [1.064, 9.121, 10.099]], "Te": [[6.105, 13.063, 9.861], [0.695, 4.169, 12.548], [13.638, 11.624, 9.36], [2.235, 0.584, 7.369], [2.762, 10.537, 11.907], [8.803, 2.4, 3.438], [5.901, 0.031, 6.214], [9.633, 11.848, 7.729], [10.57, 12.264, 2.48], [4.755, 10.384, 3.269], [5.214, 9.297, 11.37], [0.206, 12.762, 11.898], [7.214, 9.883, 4.862], [12.51, 8.422, 2.637], [10.554, 5.421, 0.746], [0.196, 0.83, 1.215], [8.282, 8.517, 9.828], [3.331, 6.462, 10.094], [2.799, 7.182, 0.499], [12.807, 8.552, 12.138], [0.906, 4.756, 7.009], [8.741, 9.191, 0.725], [4.379, 12.628, 13.726], [12.01, 1.034, 9.315], [6.482, 12.591, 2.252], [12.473, 1.384, 5.192], [10.028, 11.933, 11.874], [10.536, 4.752, 10.396], [4.827, 3.237, 1.282], [0.512, 11.319, 4.144], [6.68, 6.356, 3.053], [3.214, 0.94, 11.977], [7.664, 0.686, 0.025], [10.089, 9.094, 5.826], [4.468, 3.841, 5.212], [5.79, 6.949, 6.859], [0.781, 4.591, 2.852], [11.953, 7.026, 8.621], [10.964, 5.467, 4.975], [5.111, 3.144, 8.523], [9.092, 2.67, 11.931], [8.622, 2.232, 7.459], [1.448, 10.673, 1.561], [11.609, 1.762, 13.663], [2.971, 0.549, 3.143], [2.602, 7.945, 4.287], [1.278, 2.419, 10.169], [12.933, 8.863, 6.707], [3.569, 10.162, 7.667], [6.87, 5.982, 12.768]]}}, "structure_relaxed_by_dft": {"cubic_cell_side_angstrom": 13.778, "positions_angstrom": {"Ge": [[4.054, 5.073, 2.908], [4.861, 1.49, 3.074], [7.657, 4.087, 1.515], [12.714, 13.331, 3.211], [9.949, 7.384, 2.798], [9.668, 1.007, 1.657], [9.323, 7.066, 12.385], [9.617, 6.749, 8.284], [6.439, 5.751, 9.525], [3.82, 7.606, 6.28], [13.406, 6.876, 4.815], [3.109, 4.533, 8.691], [6.563, 9.539, 7.571]], "Sb": [[3.216, 12.119, 5.616], [12.572, 10.806, 0.045], [11.335, 3.14, 8.0], [10.67, 10.216, 9.919], [5.236, 1.916, 11.216], [6.138, 7.844, 0.738], [13.627, 6.054, 0.878], [11.642, 3.619, 3.327], [1.954, 2.235, 5.438], [7.8, 12.733, 5.058], [6.409, 11.98, 12.563], [3.077, 4.864, 12.386], [9.281, 0.359, 9.814], [0.915, 8.856, 10.39]], "Te": [[6.04, 13.204, 10.046], [0.382, 4.968, 11.492], [13.626, 11.252, 9.311], [2.278, 0.633, 7.678], [2.572, 10.647, 12.019], [8.786, 2.433, 3.7], [5.565, 13.411, 6.578], [9.911, 11.782, 7.546], [10.33, 12.437, 2.524], [4.381, 10.655, 3.313], [5.185, 9.445, 11.77], [13.771, 12.489, 11.848], [7.325, 9.899, 4.893], [12.618, 8.222, 2.521], [10.453, 5.319, 1.071], [0.001, 0.355, 0.909], [8.329, 8.444, 10.122], [3.85, 6.599, 10.157], [2.876, 6.89, 0.502], [12.571, 8.458, 12.271], [2.121, 5.624, 6.564], [8.833, 8.971, 0.57], [3.99, 13.358, 13.545], [12.052, 1.018, 9.707], [6.339, 13.08, 2.552], [12.678, 1.309, 5.131], [9.845, 12.018, 11.924], [10.581, 4.929, 10.16], [4.771, 3.115, 1.057], [0.257, 11.188, 3.893], [6.712, 6.128, 3.088], [2.573, 1.021, 11.549], [7.695, 1.012, 13.726], [10.039, 9.509, 5.897], [4.916, 3.173, 5.028], [6.321, 6.824, 6.852], [0.756, 4.246, 2.789], [12.288, 7.215, 8.561], [11.038, 5.625, 5.273], [5.414, 3.199, 8.58], [8.765, 2.55, 11.647], [8.716, 2.308, 7.489], [1.409, 10.711, 1.31], [11.703, 2.079, 0.335], [2.552, 0.28, 3.425], [3.05, 8.208, 3.879], [1.078, 3.049, 9.439], [13.131, 9.03, 6.562], [3.708, 9.767, 7.723], [6.844, 5.744, 12.759]]}}, "run_times": ["a learned potential's quench at 0.5 K/ps in LAMMPS, 4 melts to a run, 4 runs (400 atoms): 4,497 to 5,882 s each on 4 vCPUs (AMD EPYC).", "a learned potential's quench of 6 small cells in LAMMPS (80 atoms): 298 s on 4 vCPUs (AMD EPYC).", "r²SCAN-D3 relaxation, 6 runs (77 to 80 atoms): 353 to 699 s each on 16 vCPUs (AMD EPYC, Intel Xeon).", "r²SCAN-D3 single point, 6 runs (77 to 80 atoms): 10 to 16 s each on 16 vCPUs (AMD EPYC).", "HSE06 single point, 6 runs (77 to 80 atoms): 34 to 58 s each on 16 vCPUs (AMD EPYC, Intel Xeon)."]}